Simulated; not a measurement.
{"formula": "Ba2RhN2", "space_group": "I4/mmm", "property": "plasma frequency and Fermi velocity", "method": {"name": "r²SCAN", "program": "The DFT code and BoltzTraP2 26.3.1", "known_error": "In our tests on 28 metals, its plasma frequencies missed the measured ones by 13% in the median and were mostly too high, most of all in the magnets Fe and FeSn, at 1.7 and 2.6 times the measured."}, "notes": ["BoltzTraP2 interpolated the bands from 2155 irreducible k-points. The sums over the Fermi surface are at 300 K, without spin–orbit coupling. The plasma frequency is Drude's, unscreened. All electrons are taken to have one mean free path λ, which isn't calculated. Correlations that make electrons heavier are left out.", "These are the figures of the magnetic order that is given, and can change much with that order.", "The remaining notes are on the crystal's structure and ground state.", "r²SCAN can give a metal moments that are too large, or that the real one lacks, and can choose the wrong order."], "caution": "The crystal's structure or ground state is in some doubt; see the notes after the results.", "structure": {"cell": {"a": 4.138, "c": 13.09}, "sites": [["Ba", "4e", 0, 0, 0.3574], ["Rh", "2a", 0, 0, 0], ["N", "4e", 0, 0, 0.1409]], "relaxed_in": "r²SCAN", "starting_structure": "a guess, made by putting other elements into a structure that a learned potential had relaxed, and scaling its cell"}, "values": {"plasma_frequency_eV": 1.33, "rms_fermi_velocity_1e5_m_per_s": 1.49, "resistivity_times_mean_free_path_1e-16_ohm_m2": 47.4, "lowest_plasma_frequency_eV": 1.28, "highest_plasma_frequency_eV": 1.43, "resistivity_times_mean_free_path_along_best_axis_1e-16_ohm_m2": 44.9, "resistivity_times_mean_free_path_along_worst_axis_1e-16_ohm_m2": 48.8, "spin_polarisation_of_current_percent": 100}, "ground_state": {"method": "r²SCAN", "program": "dft", "energy_above_hull_meV_per_atom": 101, "magnetic_order": "ferromagnetic"}, "notes_on_the_results": {"notes": ["The plasma frequency is 1.28 eV in the ab plane and 1.43 along c, with a root mean square of 1.33.", "The resistivity times λ is 48.8 × 10⁻¹⁶ Ω m² in the ab plane and 44.9 along c, with a harmonic mean of 47.4.", "The mean plasma frequency is 1.33 eV for the majority spin and 0.01 eV for the minority spin, which add in squares. In these sums the two spins have 0.69 and 0.00 states per eV and atom. With one relaxation time, the current's spin polarisation is 100%, in favour of the majority spin.", "The remaining notes are on the crystal's structure and ground state.", "A distortion to a lower symmetry strains the crystal by up to 0.4%, which is averaged out in the structure that is given.", "The ground state leaves out spin–orbit coupling, which is strong on Rh, and can change or remove the moments, and with them the order and any gap."]}, "run_times": {"this_property": ["r²SCAN single point with band energies, 8 runs (5 atoms, 768 k-points, spin-polarised): from 12 s (bands at 320 k-points) to 34 s (bands at 1,078 k-points) on 16 vCPUs (AMD EPYC), summing to 3.1 min.", "BoltzTraP2, band interpolation and Boltzmann transport, 4 runs (5 atoms): from 3 s (5 bands, 130 irreducible k-points) to 27 s (7 bands, 2,155 irreducible k-points) on 4 vCPUs (AMD EPYC), summing to 42 s.", "Together these used 53 vCPU-minutes."]}}